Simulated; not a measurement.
{"material": "I4/mcm Hf₂Si(001) on Pm-3m RbHgF₃(100)", "family": "metals on semiconductors and insulators", "design": {"substrate": "RbHgF3", "film": "Hf2Si", "fit": 1}, "method": "One abrupt interface between two stoichiometric slabs in vacuum, at 0 K, with the film strained to the substrate. Indices are on the axes of each space group's standard setting. Each crystal was relaxed beforehand in r²SCAN+rVV10 in VASP. The learned potential PET-MAD ranked its faces and endings, and with D3 chose the arrangement, and but for magnetic metals and some other magnets set the film's thinning and inner displacements and each slab's far face, which DFT holds as they are. r²SCAN+rVV10 in our DFT code (PAW, 480 eV, dipole correction) relaxed up to 6 Å on each side of the interface, and the same atoms of each slab alone, for up to three pairs of endings. The values are those of the pair with the highest work of separation less the cost of its two cuts, which is the potential's less what the bare slabs gain in DFT. Band edges are those of the unstrained bulk crystals in HSE06, plus any spin–orbit shift from r²SCAN in VASP, lined up by the atoms' potentials in each slab's middle, and followed to the interface along any field there.", "check_against_measurements": {"summary": "The barriers were compared with published measurements on 249 pairs, whatever face was measured and with a pair's two barriers related by its measured gap, and were 0.45 eV off for electrons and 0.53 for holes (root mean square), with the largest misses on wide gaps. Their differences between two substrates under one metal beat predicting none, though for electrons only narrowly without the gaps of over 5 eV, but those between two metals on one substrate didn't: they were 0.44 eV off against 0.38, though 70% of those measured at 0.2 eV or more had the right sign. The works were compared with those of 62 pairs, mostly from liquid drops on ceramics or glass and then raised by 28% (the median by which the solid metals' calculated surface energies exceed their liquids' measured surface tensions), and were 0.76 J/m² too high on average, most of all on nitrides, SiC and diamond, and their differences were worse than predicting none (1.04 against 0.54 J/m²). The dipole is unchecked. Where two metals' barriers were calculated to differ by 0.65 eV or more, the measured difference was typically a third of that, so a ranking of metals is the calculation's, and may not hold in real contacts. The 25 electron barriers that were calculated at 0.6 eV or less, with 1.5 eV or more for holes, were 0.5 eV too low on average. About a fifth of the library was added after this comparison: most of its magnets, ordered alloys and semimetals, every crystal of over 24 atoms, and those with Pr, Nd or a noble gas. Eleven electron barriers with those metals, seven of them Cr's, were then 0.77 eV off, or 0.43 without Cr on BN, which was 2.2 eV too low. Three more were stopped unfinished.", "properties": {"electron barrier": {"bar": "missed, with an error in a change of substrate of 0.63 eV, against a bar of 0.40 and 1.31 for predicting no change", "least_change_taken_as_resolved": "0.65 eV"}, "hole barrier": {"bar": "missed, with an error in a change of substrate of 0.80 eV, against a bar of 0.40 and 1.71 for predicting no change", "least_change_taken_as_resolved": "0.8 eV"}}, "failed": {"a barrier's change between two metals on one substrate": "an error of 0.44 eV, against a bar of 0.40 and 0.38 for predicting no change", "work of separation": "an error in a change of 1.04 J/m², against a bar of 0.45 and 0.54 for predicting no change"}}, "known_limit": "Against measurements of liquid metals on crystals with a gap, this method's works of separation did worse than predicting no change. They are those of ideal, clean faces, and can be many times the measured ones, above all on diamond, SiC and nitrides.", "warnings": ["Nothing tests how far the two crystals would react in time, or whether this interface could be grown. Other faces, endings or oxygen contents can give very different values."], "caution": "Some of these results are doubtful; see the notes after them.", "substrate": {"formula": "RbHgF3", "space_group": "Pm-3m", "lattice_lengths_A": [4.53, 4.53, 4.53], "face": "(100)", "cells_in_the_ending": 1, "outer_planes_before_relaxing": "HgF₂, RbF at 2.3 Å", "on_the_relaxed_bare_face": "each element's outermost atom lies at a depth of 0.0 Å for F, 0.1 Å for Hg and 2.5 Å for Rb", "hse06_gap_eV": 2.22, "r2scan_rvv10_gap_without_spin_orbit_coupling_eV": 1.08, "spin_orbit_coupling_included": true, "bare_ionisation_energy_eV": 6.72, "bare_electron_affinity_eV": 4.49}, "film": {"formula": "Hf2Si", "space_group": "I4/mcm", "lattice_lengths_A": [6.538, 6.538, 5.157], "face": "(001)", "cells_in_the_ending": 1, "outer_planes_before_relaxing": "Hf₄, Si₂ at 1.3 Å, Hf₄ at 2.6 Å", "on_the_relaxed_bare_face": "each element's outermost atom lies at a depth of 0.0 Å for Hf and 1.2 Å for Si", "note": "The lattice lengths are the unstrained crystal's, and the bare levels the strained film's.", "bare_work_function_eV": 4.44}, "fit": "1 cell of Hf₂Si(001) on 2 of RbHgF₃(100), with [010] along [011], in 41.0 Å² and 80 atoms; the film is strained by −2.0% and −2.0% in the plane and +1.3% along its normal", "values": {"electron_barrier_eV": -0.5, "hole_barrier_eV": 2.72, "work_of_separation_J_per_m2": 5.15, "shortest_distance_across_A": 2.04, "interface_dipole_eV": 0.45}, "standard_errors": {"electron_barrier_eV": 0.5, "hole_barrier_eV": 0.5, "interface_dipole_eV": 0.5}, "definitions": {"electron_barrier_eV": "The substrate's conduction edge less the Fermi level.", "hole_barrier_eV": "The Fermi level less the substrate's valence edge.", "work_of_separation_J_per_m2": "The energy to part the interface into two relaxed slabs, with the film still strained.", "shortest_distance_across_A": "The shortest distance between an atom of the substrate and one of the film.", "interface_dipole_eV": "How far joining raises the film's levels against the substrate's, from where a common vacuum level puts them.", "standard_errors": "Rough allowances for tied endings, a field in a slab, charge in r²SCAN's bands or a semimetal's gap on the k-mesh. They aren't statistical, and leave out the method's own error."}, "search": ["the learned potential PET-MAD, with D3's dispersion, relaxed 48 placings of 6 pairs of endings, and has a work of separation of 5.18 J/m² for this one", "RbHgF₃ ends, before relaxing and in one cell of its face, in HgF₂, RbF at 2.3 Å", "Hf₂Si ends, before relaxing and in one cell of its face, in Hf₄, Si₂ at 1.3 Å, Hf₄ at 2.6 Å"], "other_endings": ["in the same DFT with Hf₂Si ending in Si, Hf₄ at 1.3 Å, Si₂ at 2.6 Å (the cut goes through a plane of Si₂, and leaves it partly filled, with Si), which ranks 1.32 J/m² behind: electron barrier −0.32 eV, hole barrier 2.54 eV, dipole +0.31 eV and work of separation 3.80 J/m², with a bare work function of 4.48 eV for Hf₂Si and Hf–F nearest across (its joined cell's furthest atom, of F, moved 2.18 Å; less sure, for charge in r²SCAN's own bands, a negative barrier, a rearranged joined cell and the start of a reaction or of mixing)"], "bonding": "shortest distance across 2.04 Å (Hf–F, the film's atom first); contacts within 1.17 times their covalent radii and 0.7 Å of both atoms' shortest: Hf–F 19.5 per nm² at 2.04–2.21 Å", "structure": {"cell_A": [[4.53, 4.53, 0.0], [-4.53, 4.53, 0.0], [0.0, 0.0, 48.0]], "symbols": "Rb F Hg F F Rb F Hg F F Rb F Hg F F Rb F Hg F F Rb F Hg F F Rb F Hg F F Rb F Hg F F Rb F Hg F F Rb F Hg F F Rb F Hg F F Si Si Hf Hf Hf Hf Si Si Hf Hf Hf Hf Si Si Hf Hf Hf Hf Si Si Hf Hf Hf Hf Si Si Hf Hf Hf Hf", "substrate_atoms": 50, "positions_from_the_learned_potential_A": [[4.52, 4.52, 7.39], [2.25, 2.27, 6.97], [2.26, 2.26, 9.19], [-0.01, 2.25, 9.31], [-2.29, 4.53, 9.31], [-0.01, 9.05, 11.55], [2.26, 2.27, 11.46], [2.26, 2.26, 13.72], [0.0, 2.26, 13.72], [-2.26, 4.53, 13.72], [0.0, 0.0, 15.98], [2.26, 2.26, 15.98], [2.26, 2.26, 18.25], [0.0, 2.26, 18.25], [-2.26, 4.53, 18.25], [0.0, 0.0, 20.51], [2.26, 2.26, 20.51], [2.26, 2.26, 22.78], [0.0, 2.26, 22.78], [-2.26, 4.53, 22.78], [-4.37, 4.64, 24.71], [2.1, 2.39, 25.12], [2.86, 2.9, 27.19], [-0.22, 1.47, 27.16], [-1.48, 4.74, 27.16], [-0.01, 4.52, 7.39], [2.25, 6.8, 6.97], [2.26, 6.79, 9.19], [-0.01, 6.78, 9.31], [2.24, 4.53, 9.31], [-0.01, 4.52, 11.55], [-2.26, 2.27, 11.46], [-2.26, 2.26, 13.72], [-0.0, 6.79, 13.72], [2.26, 4.53, 13.72], [0.0, 4.53, 15.98], [-2.26, 2.26, 15.98], [-2.26, 2.26, 18.25], [-0.0, 6.79, 18.25], [2.26, 4.53, 18.25], [0.0, 4.53, 20.51], [-2.26, 2.26, 20.51], [-2.26, 2.26, 22.78], [-0.0, 6.79, 22.78], [2.26, 4.53, 22.78], [-0.13, 4.35, 24.72], [-2.39, 2.43, 25.13], [1.63, 6.19, 27.19], [-3.51, 4.32, 28.3], [0.2, 3.51, 28.3], [-2.11, 6.63, 41.03], [-2.1, 2.11, 41.03], [-1.35, 4.37, 39.85], [1.67, 4.37, 39.86], [0.16, 7.38, 39.86], [0.16, 1.35, 39.86], [2.42, 6.63, 38.53], [-2.11, 6.63, 38.53], [3.27, 4.37, 37.23], [-2.96, 4.37, 37.23], [0.16, 2.95, 37.23], [0.16, 5.78, 37.23], [-2.11, 6.63, 35.9], [2.42, 6.63, 35.9], [-1.26, 4.37, 34.6], [1.58, 4.37, 34.6], [0.16, 7.48, 34.6], [0.16, 1.26, 34.6], [2.42, 6.63, 33.29], [-2.1, 6.64, 33.29], [3.29, 4.38, 31.95], [-2.96, 4.37, 32.04], [0.16, 2.96, 32.04], [0.15, 5.77, 31.95], [-2.22, 6.6, 30.66], [-2.07, 2.21, 30.66], [-1.5, 4.47, 29.16], [1.68, 4.44, 29.49], [0.09, 7.38, 29.49], [0.06, 1.5, 29.16]], "relaxed_positions_A": [[4.52, 4.52, 7.39], [2.25, 2.27, 6.97], [2.26, 2.26, 9.19], [-0.01, 2.25, 9.31], [-2.29, 4.53, 9.31], [-0.01, 9.05, 11.55], [2.26, 2.27, 11.46], [2.26, 2.26, 13.72], [0.0, 2.26, 13.72], [-2.26, 4.53, 13.72], [0.0, 0.0, 15.98], [2.26, 2.26, 15.98], [2.26, 2.26, 18.25], [0.0, 2.26, 18.25], [-2.26, 4.53, 18.25], [0.0, 0.0, 20.51], [2.26, 2.26, 20.51], [2.26, 2.26, 22.78], [0.0, 2.26, 22.78], [-2.26, 4.53, 22.78], [-4.36, 4.68, 24.7], [2.06, 2.41, 25.12], [2.9, 2.95, 27.16], [-0.32, 1.36, 27.24], [-1.37, 4.85, 27.24], [-0.01, 4.52, 7.39], [2.25, 6.8, 6.97], [2.26, 6.79, 9.19], [-0.01, 6.78, 9.31], [2.24, 4.53, 9.31], [-0.01, 4.52, 11.55], [-2.26, 2.27, 11.46], [-2.26, 2.26, 13.72], [0.0, 6.79, 13.72], [2.26, 4.53, 13.72], [0.0, 4.53, 15.98], [-2.26, 2.26, 15.98], [-2.26, 2.26, 18.25], [0.0, 6.79, 18.25], [2.26, 4.53, 18.25], [0.0, 4.53, 20.51], [-2.26, 2.26, 20.51], [-2.26, 2.26, 22.78], [0.0, 6.79, 22.78], [2.26, 4.53, 22.78], [-0.15, 4.36, 24.71], [-2.41, 2.47, 25.12], [1.57, 6.16, 27.16], [-3.41, 4.3, 28.31], [0.22, 3.41, 28.31], [-2.1, 6.63, 41.03], [-2.1, 2.1, 41.03], [-1.35, 4.36, 39.85], [1.68, 4.36, 39.86], [0.17, 7.37, 39.86], [0.16, 1.35, 39.86], [2.43, 6.63, 38.53], [-2.1, 6.62, 38.53], [3.28, 4.36, 37.23], [-2.95, 4.36, 37.23], [0.17, 2.94, 37.23], [0.17, 5.78, 37.23], [-2.1, 6.62, 35.9], [2.43, 6.62, 35.9], [-1.25, 4.36, 34.6], [1.59, 4.36, 34.6], [0.17, 7.47, 34.6], [0.17, 1.25, 34.6], [2.43, 6.62, 33.31], [-2.1, 6.63, 33.31], [3.3, 4.36, 31.94], [-2.94, 4.36, 32.03], [0.17, 2.94, 32.03], [0.17, 5.76, 31.94], [-2.19, 6.58, 30.65], [-2.05, 2.18, 30.65], [-1.41, 4.43, 29.23], [1.67, 4.41, 29.49], [0.12, 7.39, 29.49], [0.09, 1.41, 29.23]], "largest_force_eV_per_A": 0.031}, "notes_on_the_results": {"warnings": ["The Fermi level has reached r²SCAN's own conduction band, whose carriers hold it back, so the barriers are less sure. The edges are read just behind the relaxed atoms.", "A negative barrier's size isn't reliable, since the edges were corrected after the charge had settled, and the k-mesh misses the band's extremum. It means that there is little or no barrier, and that the other is about the gap.", "The joined cell has rearranged, moving an atom of F in RbHgF₃ by 2.5 Å, and another search could end elsewhere.", "The crystals have begun to react or mix, and the values include that. These atoms have lost at least half of their shortest bonds to their own crystal, and are bonded to the other: 2 Hg of RbHgF₃ (from F to Hf) and 4 F of RbHgF₃ (from Hg to Hf)."]}, "run_times": ["structure search with the learned potential PET-MAD and D3 (80 atoms): 282 s on 16 vCPUs (AMD EPYC).", "r²SCAN+rVV10 potentials and edges of a bulk crystal in our DFT code (5 atoms): 4 s on 16 vCPUs (AMD EPYC).", "HSE06 band edges of a bulk crystal in our DFT code (5 atoms): 5 s on 16 vCPUs (AMD EPYC).", "r²SCAN+rVV10 relaxation of a slab in our DFT code, 5 runs (30 to 80 atoms): 80 to 344 s each on 16 vCPUs (AMD EPYC).", "r²SCAN+rVV10 single point of a slab in our DFT code, 5 runs (30 to 80 atoms): 58 to 312 s each on 16 vCPUs (AMD EPYC, Intel Xeon)."]}